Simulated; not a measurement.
{"series": "The (110) films of RhAl (CsCl type), with F on the upper face", "what_changes": "the thickness", "about": "These values are gathered from the members' own records, and the series may have further members that aren't given here. A pair of members is compared in the methods that have both. The methods disagree on it if two put it in opposite orders, each by more than any stated margin, and it's otherwise too close to tell if one is within that margin. Signs are counted likewise. A percentage is null where the mean size is within the margin. Agreement between methods doesn't show that they're right.", "quantities": [{"quantity": "the ballistic conductance per area along [001], in 1/(fΩ m²)", "methods_and_checks": ["Plane-wave DFT in VASP, for perfect, free-standing cuts through the crystal, relaxed in r²SCAN, and scaled to each other method's lattice. The cover has one atom in each repeat of the bare film, or 8.0 per nm². It's perfectly ordered, so it changes the bands but scatters nothing. Its atoms lie 3.0 Å apart, in rows that are 4.2 Å apart and run at 0° to [001] and 90° to [1-10]. Sizes are nominal. The ballistic conductance counts the open channels at 300 K, and isn't a resistivity. It hasn't been checked against measurements."], "members": [{"member": "0.63 nm, of Al3Rh3F", "r²SCAN": 0.634, "PBEsol": 0.662, "RPBE": 0.621}, {"member": "1.05 nm, of Al5Rh5F", "r²SCAN": 0.59, "PBEsol": 0.591, "RPBE": 0.563}], "agreement": {"margin": 0.01, "all methods": {"on_each_member's_sign": {"agree": 2, "disagree": 0}, "on_each_pair's_order": {"agree": 1, "disagree": 0}}, "PBEsol against r²SCAN": {"on_each_member's_sign": {"agree": 2, "disagree": 0}, "on_each_pair's_order": {"agree": 1, "disagree": 0}, "mean_difference": 0.0145, "mean_absolute_difference_as_percent_of_the_mean_size": 2.4, "mean_absolute_difference_in_changes_between_members_as_percent_of_their_mean_size": 61.4}, "RPBE against r²SCAN": {"on_each_member's_sign": {"agree": 2, "disagree": 0}, "on_each_pair's_order": {"agree": 1, "disagree": 0}, "mean_difference": -0.02, "mean_absolute_difference_as_percent_of_the_mean_size": 3.3, "mean_absolute_difference_in_changes_between_members_as_percent_of_their_mean_size": 31.8}}}, {"quantity": "the ballistic conductance per area along [1-10], in 1/(fΩ m²)", "methods_and_checks": ["Plane-wave DFT in VASP, for perfect, free-standing cuts through the crystal, relaxed in r²SCAN, and scaled to each other method's lattice. The cover has one atom in each repeat of the bare film, or 8.0 per nm². It's perfectly ordered, so it changes the bands but scatters nothing. Its atoms lie 3.0 Å apart, in rows that are 4.2 Å apart and run at 0° to [001] and 90° to [1-10]. Sizes are nominal. The ballistic conductance counts the open channels at 300 K, and isn't a resistivity. It hasn't been checked against measurements."], "members": [{"member": "0.63 nm, of Al3Rh3F", "r²SCAN": 0.373, "PBEsol": 0.378, "RPBE": 0.363}, {"member": "1.05 nm, of Al5Rh5F", "r²SCAN": 0.376, "PBEsol": 0.369, "RPBE": 0.361}], "agreement": {"margin": 0.01, "all methods": {"on_each_member's_sign": {"agree": 2, "disagree": 0}, "on_each_pair's_order": {"agree": 0, "disagree": 0, "too_close_to_tell": 1}}, "PBEsol against r²SCAN": {"on_each_member's_sign": {"agree": 2, "disagree": 0}, "on_each_pair's_order": {"agree": 0, "disagree": 0, "too_close_to_tell": 1}, "mean_difference": -0.001, "mean_absolute_difference_as_percent_of_the_mean_size": 1.6, "mean_absolute_difference_in_changes_between_members_as_percent_of_their_mean_size": null}, "RPBE against r²SCAN": {"on_each_member's_sign": {"agree": 2, "disagree": 0}, "on_each_pair's_order": {"agree": 0, "disagree": 0, "too_close_to_tell": 1}, "mean_difference": -0.0125, "mean_absolute_difference_as_percent_of_the_mean_size": 3.3, "mean_absolute_difference_in_changes_between_members_as_percent_of_their_mean_size": null}}}, {"quantity": "the adsorption energy over half a molecule, in eV", "methods_and_checks": ["Plane-wave DFT in VASP, for perfect, free-standing cuts through the crystal, relaxed in r²SCAN, and scaled to each other method's lattice. The cover has one atom in each repeat of the bare film, or 8.0 per nm². It's perfectly ordered, so it changes the bands but scatters nothing. Its atoms lie 3.0 Å apart, in rows that are 4.2 Å apart and run at 0° to [001] and 90° to [1-10]. Sizes are nominal. The ballistic conductance counts the open channels at 300 K, and isn't a resistivity. It hasn't been checked against measurements."], "members": [{"member": "0.63 nm, of Al3Rh3F", "r²SCAN": -3.74, "PBEsol": -3.46, "RPBE": -3.33}, {"member": "1.05 nm, of Al5Rh5F", "r²SCAN": -3.72, "PBEsol": -3.54, "RPBE": -3.28}], "agreement": {"margin": 0.03, "all methods": {"on_each_member's_sign": {"agree": 2, "disagree": 0}, "on_each_pair's_order": {"agree": 0, "disagree": 1}}, "PBEsol against r²SCAN": {"on_each_member's_sign": {"agree": 2, "disagree": 0}, "on_each_pair's_order": {"agree": 0, "disagree": 0, "too_close_to_tell": 1}, "mean_difference": 0.23, "mean_absolute_difference_as_percent_of_the_mean_size": 6.2, "mean_absolute_difference_in_changes_between_members_as_percent_of_their_mean_size": null}, "RPBE against r²SCAN": {"on_each_member's_sign": {"agree": 2, "disagree": 0}, "on_each_pair's_order": {"agree": 0, "disagree": 0, "too_close_to_tell": 1}, "mean_difference": 0.425, "mean_absolute_difference_as_percent_of_the_mean_size": 11.4, "mean_absolute_difference_in_changes_between_members_as_percent_of_their_mean_size": null}}}]}